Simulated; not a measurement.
{"series": "Diffusion of Be along the Σ11 (113)[1-10] symmetric tilt boundary of metals", "what_changes": "the host", "about": "These values are gathered from the members' own records, and the series may have further members that aren't given here. A pair of members is compared in the methods that have both. The methods disagree on it if two put it in opposite orders, each by more than any stated margin, and it's otherwise too close to tell if one is within that margin. Signs are counted likewise. A percentage is null where the mean size is within the margin. Agreement between methods doesn't show that they're right.", "quantities": [{"quantity": "activation energy in the easiest direction, in eV", "methods_and_checks": ["r²SCAN forms and saddles in the DFT code, from a learned potential's search, with the other methods as single points on those structures, scaled to their own lattices. They're at 0 K, with one defect in a small periodic cell. Each activation energy counts from the lowest state in its own cell, so a boundary that binds the mover can have a higher one than the crystal and still carry more. H, B, C, N and O were made to travel only as interstitials. This sort missed its lab check, of activation energies in metals. Differences between guests in one metal were off by 0.41 eV, or 148% of their measured size. Differences between metals' self-diffusion were off by 0.50 eV, or 54% of their measured size. Most guests' measurements are of the triple product, which includes segregation, and were compared with the route's top over the guest in the perfect crystal. The median of three of our higher-energy boundaries stood for a polycrystal. Each was taken in its easiest direction, though a real polycrystal needs the harder ones too."], "members": [{"member": "Cu (fcc)", "r²SCAN": 1.4, "PBEsol": 1.5, "RPBE": 1.22}, {"member": "Rh (fcc)", "r²SCAN": 2.43, "PBEsol": 2.63, "RPBE": 2.26}, {"member": "Ir (fcc)", "r²SCAN": 2.74, "PBEsol": 3.1, "RPBE": 2.6}], "agreement": {"margin": 0.05, "all methods": {"on_each_member's_sign": {"agree": 3, "disagree": 0}, "on_each_pair's_order": {"agree": 3, "disagree": 0}}, "PBEsol against r²SCAN": {"on_each_member's_sign": {"agree": 3, "disagree": 0}, "on_each_pair's_order": {"agree": 3, "disagree": 0}, "mean_difference": 0.22, "mean_absolute_difference_as_percent_of_the_mean_size": 10.0, "mean_absolute_difference_in_changes_between_members_as_percent_of_their_mean_size": 19.4}, "RPBE against r²SCAN": {"on_each_member's_sign": {"agree": 3, "disagree": 0}, "on_each_pair's_order": {"agree": 3, "disagree": 0}, "mean_difference": -0.163, "mean_absolute_difference_as_percent_of_the_mean_size": 7.5, "mean_absolute_difference_in_changes_between_members_as_percent_of_their_mean_size": 3.0}}}, {"quantity": "segregation energy of the lowest state, in eV (negative where it's bound)", "methods_and_checks": ["r²SCAN forms and saddles in the DFT code, from a learned potential's search, with the other methods as single points on those structures, scaled to their own lattices. They're at 0 K, with one defect in a small periodic cell. Each activation energy counts from the lowest state in its own cell, so a boundary that binds the mover can have a higher one than the crystal and still carry more. H, B, C, N and O were made to travel only as interstitials. This sort missed its lab check, of activation energies in metals. Differences between guests in one metal were off by 0.41 eV, or 148% of their measured size. Differences between metals' self-diffusion were off by 0.50 eV, or 54% of their measured size. Most guests' measurements are of the triple product, which includes segregation, and were compared with the route's top over the guest in the perfect crystal. The median of three of our higher-energy boundaries stood for a polycrystal. Each was taken in its easiest direction, though a real polycrystal needs the harder ones too."], "members": [{"member": "Cu (fcc)", "r²SCAN": -0.01, "PBEsol": -0.03, "RPBE": -0.01}, {"member": "Rh (fcc)", "r²SCAN": -0.21, "PBEsol": -0.19, "RPBE": -0.22}, {"member": "Ir (fcc)", "r²SCAN": -0.25, "PBEsol": -0.26, "RPBE": -0.23}], "agreement": {"margin": 0.05, "all methods": {"on_each_member's_sign": {"agree": 2, "disagree": 0, "too_close_to_tell": 1}, "on_each_pair's_order": {"agree": 2, "disagree": 0, "too_close_to_tell": 1}}, "PBEsol against r²SCAN": {"on_each_member's_sign": {"agree": 2, "disagree": 0, "too_close_to_tell": 1}, "on_each_pair's_order": {"agree": 2, "disagree": 0, "too_close_to_tell": 1}, "mean_difference": -0.00333, "mean_absolute_difference_as_percent_of_the_mean_size": 10.6, "mean_absolute_difference_in_changes_between_members_as_percent_of_their_mean_size": 16.7}, "RPBE against r²SCAN": {"on_each_member's_sign": {"agree": 2, "disagree": 0, "too_close_to_tell": 1}, "on_each_pair's_order": {"agree": 2, "disagree": 0, "too_close_to_tell": 1}, "mean_difference": 0.00333, "mean_absolute_difference_as_percent_of_the_mean_size": 6.4, "mean_absolute_difference_in_changes_between_members_as_percent_of_their_mean_size": 12.5}}}, {"quantity": "activation energy in the easiest direction less the perfect crystal's, in eV", "methods_and_checks": ["r²SCAN forms and saddles in the DFT code, from a learned potential's search, with the other methods as single points on those structures, scaled to their own lattices. They're at 0 K, with one defect in a small periodic cell. Each activation energy counts from the lowest state in its own cell, so a boundary that binds the mover can have a higher one than the crystal and still carry more. H, B, C, N and O were made to travel only as interstitials. This sort missed its lab check, of activation energies in metals. Differences between guests in one metal were off by 0.41 eV, or 148% of their measured size. Differences between metals' self-diffusion were off by 0.50 eV, or 54% of their measured size. Most guests' measurements are of the triple product, which includes segregation, and were compared with the route's top over the guest in the perfect crystal. The median of three of our higher-energy boundaries stood for a polycrystal. Each was taken in its easiest direction, though a real polycrystal needs the harder ones too."], "members": [{"member": "Cu (fcc)", "r²SCAN": -0.39, "PBEsol": -0.4, "RPBE": -0.35}, {"member": "Rh (fcc)", "r²SCAN": -0.58, "PBEsol": -0.73, "RPBE": -0.52}, {"member": "Ir (fcc)", "r²SCAN": -0.77, "PBEsol": -0.75, "RPBE": -0.69}], "agreement": {"margin": 0.05, "all methods": {"on_each_member's_sign": {"agree": 3, "disagree": 0}, "on_each_pair's_order": {"agree": 2, "disagree": 0, "too_close_to_tell": 1}}, "PBEsol against r²SCAN": {"on_each_member's_sign": {"agree": 3, "disagree": 0}, "on_each_pair's_order": {"agree": 2, "disagree": 0, "too_close_to_tell": 1}, "mean_difference": -0.0467, "mean_absolute_difference_as_percent_of_the_mean_size": 10.3, "mean_absolute_difference_in_changes_between_members_as_percent_of_their_mean_size": 44.7}, "RPBE against r²SCAN": {"on_each_member's_sign": {"agree": 3, "disagree": 0}, "on_each_pair's_order": {"agree": 3, "disagree": 0}, "mean_difference": 0.06, "mean_absolute_difference_as_percent_of_the_mean_size": 10.3, "mean_absolute_difference_in_changes_between_members_as_percent_of_their_mean_size": 10.5}}}, {"quantity": "activation energy of that mover's dilute flux in the easiest direction less the perfect crystal's, in eV (with the segregation energy counted)", "methods_and_checks": ["r²SCAN forms and saddles in the DFT code, from a learned potential's search, with the other methods as single points on those structures, scaled to their own lattices. They're at 0 K, with one defect in a small periodic cell. Each activation energy counts from the lowest state in its own cell, so a boundary that binds the mover can have a higher one than the crystal and still carry more. H, B, C, N and O were made to travel only as interstitials. This sort missed its lab check, of activation energies in metals. Differences between guests in one metal were off by 0.41 eV, or 148% of their measured size. Differences between metals' self-diffusion were off by 0.50 eV, or 54% of their measured size. Most guests' measurements are of the triple product, which includes segregation, and were compared with the route's top over the guest in the perfect crystal. The median of three of our higher-energy boundaries stood for a polycrystal. Each was taken in its easiest direction, though a real polycrystal needs the harder ones too."], "members": [{"member": "Cu (fcc)", "r²SCAN": -0.41, "PBEsol": -0.42, "RPBE": -0.36}, {"member": "Rh (fcc)", "r²SCAN": -0.79, "PBEsol": -0.91, "RPBE": -0.74}, {"member": "Ir (fcc)", "r²SCAN": -1.02, "PBEsol": -1.01, "RPBE": -0.92}], "agreement": {"margin": 0.05, "all methods": {"on_each_member's_sign": {"agree": 3, "disagree": 0}, "on_each_pair's_order": {"agree": 3, "disagree": 0}}, "PBEsol against r²SCAN": {"on_each_member's_sign": {"agree": 3, "disagree": 0}, "on_each_pair's_order": {"agree": 3, "disagree": 0}, "mean_difference": -0.04, "mean_absolute_difference_as_percent_of_the_mean_size": 6.3, "mean_absolute_difference_in_changes_between_members_as_percent_of_their_mean_size": 21.3}, "RPBE against r²SCAN": {"on_each_member's_sign": {"agree": 3, "disagree": 0}, "on_each_pair's_order": {"agree": 3, "disagree": 0}, "mean_difference": 0.0667, "mean_absolute_difference_as_percent_of_the_mean_size": 9.0, "mean_absolute_difference_in_changes_between_members_as_percent_of_their_mean_size": 8.2}}}]}